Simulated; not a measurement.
{"series": "Selective deposition: MoO₂Cl₂ [dichlorodioxomolybdenum] on a layer of Si(nPr)Cl₃ [trichloro(propyl)silane] on each surface", "what_changes": "the surface", "about": "These values are gathered from the members' own records, and the series may have further members that aren't given here. A pair of members is compared in the methods that have both. The methods disagree on it if two put it in opposite orders, each by more than any stated margin, and it's otherwise too close to tell if one is within that margin. Signs are counted likewise. A percentage is null where the mean size is within the margin. Agreement between methods doesn't show that they're right.", "quantities": [{"quantity": "the whole precursor's adsorption energy on the full layer, in eV", "methods_and_checks": ["Plane-wave PAW DFT on slabs in the DFT code. Learned potentials proposed the structures, r²SCAN+rVV10 converged them, and any other method is a single point on those. Energies have no zero-point terms. Each member has the fastest of its searched reactions, by transition-state theory at 250 °C and 10 Pa, so the sort can change along the series. A product can fall back until its by-product leaves, or until a further step uses it up, which is assumed to take a second. An H atom that splits off an arriving molecule on a metal is assumed not to return. The layer is one packing in a small periodic cell, on an ideal slab, and a missing molecule repeats in every cell. A real layer has a range of gaps, and boundaries and dirt, and can spread aside to make room. A co-reactant can also change it, as by hydrolysing a silane's remaining ligands. So these numbers don't say whether a real film grows. No barrier in a layer has been checked against a measurement. Forty cases on layers were searched again, from another seed and with twice the effort. In r²SCAN+rVV10, 76 bound states moved by 0.06 eV on average (5% of the binding), and three were lower by 0.2 to 0.9 eV. 126 reactions' tops moved by 0.15 eV (13% of their mean distance from the gas's level): 12 were lower by 0.2 to 1.3 eV, and 14 higher by 0.2 to 1.0. So the fastest rate at 250 °C moved over a hundredfold on 17 of 75 faces. Both searches share their potentials and their rules for sites, and can miss the same path. These are calculated steps on ideal slabs, and no forecast of whether or where a film grows, even where the methods agree. A rule that we built on such steps called 22 of 50 published cases of selective deposition rightly (44%), where always saying “no selectivity” gets 25."], "members": [{"member": "amorphous Al₂O₃ with 7.2 OH per nm²", "r²SCAN+rVV10": -0.74, "rev-vdW-DF2": -0.62, "optB88-vdW": -0.86, "HSE06-D3(BJ)": -0.89, "ωB97M-V": -0.76}, {"member": "bare Mo(110)", "note": "It binds more strongly beyond a barrier to its entry.", "r²SCAN+rVV10": -0.61, "rev-vdW-DF2": -0.52, "optB88-vdW": -0.71}, {"member": "bare TiN(100)", "r²SCAN+rVV10": -3.58, "rev-vdW-DF2": -3.06, "optB88-vdW": -3.25}]}, {"quantity": "the energy of the fastest reaction's top on the full layer, from the reactants, in eV", "methods_and_checks": ["Plane-wave PAW DFT on slabs in the DFT code. Learned potentials proposed the structures, r²SCAN+rVV10 converged them, and any other method is a single point on those. Energies have no zero-point terms. Each member has the fastest of its searched reactions, by transition-state theory at 250 °C and 10 Pa, so the sort can change along the series. A product can fall back until its by-product leaves, or until a further step uses it up, which is assumed to take a second. An H atom that splits off an arriving molecule on a metal is assumed not to return. The layer is one packing in a small periodic cell, on an ideal slab, and a missing molecule repeats in every cell. A real layer has a range of gaps, and boundaries and dirt, and can spread aside to make room. A co-reactant can also change it, as by hydrolysing a silane's remaining ligands. So these numbers don't say whether a real film grows. No barrier in a layer has been checked against a measurement. Forty cases on layers were searched again, from another seed and with twice the effort. In r²SCAN+rVV10, 76 bound states moved by 0.06 eV on average (5% of the binding), and three were lower by 0.2 to 0.9 eV. 126 reactions' tops moved by 0.15 eV (13% of their mean distance from the gas's level): 12 were lower by 0.2 to 1.3 eV, and 14 higher by 0.2 to 1.0. So the fastest rate at 250 °C moved over a hundredfold on 17 of 75 faces. Both searches share their potentials and their rules for sites, and can miss the same path. These are calculated steps on ideal slabs, and no forecast of whether or where a film grows, even where the methods agree. A rule that we built on such steps called 22 of 50 published cases of selective deposition rightly (44%), where always saying “no selectivity” gets 25."], "members": [{"member": "amorphous Al₂O₃ with 7.2 OH per nm²", "note": "O–H* + MoO₂Cl₂ → O–MoO₂Cl* + HCl. Its top is a constrained structure, and no saddle.", "r²SCAN+rVV10": 0.26, "rev-vdW-DF2": 0.5, "optB88-vdW": 0.26, "HSE06-D3(BJ)": 0.3, "ωB97M-V": 0.23}, {"member": "bare Mo(110)", "note": "MoO₂Cl₂ → MoOCl₂* + O*. Somewhere on its path inhibitors have moved across the face, with no barrier calculated for that.", "r²SCAN+rVV10": -1.46, "rev-vdW-DF2": -1.16, "optB88-vdW": -1.23}]}, {"quantity": "the whole precursor's adsorption energy on the layer with one molecule missing, in eV", "methods_and_checks": ["Plane-wave PAW DFT on slabs in the DFT code. Learned potentials proposed the structures, r²SCAN+rVV10 converged them, and any other method is a single point on those. Energies have no zero-point terms. Each member has the fastest of its searched reactions, by transition-state theory at 250 °C and 10 Pa, so the sort can change along the series. A product can fall back until its by-product leaves, or until a further step uses it up, which is assumed to take a second. An H atom that splits off an arriving molecule on a metal is assumed not to return. The layer is one packing in a small periodic cell, on an ideal slab, and a missing molecule repeats in every cell. A real layer has a range of gaps, and boundaries and dirt, and can spread aside to make room. A co-reactant can also change it, as by hydrolysing a silane's remaining ligands. So these numbers don't say whether a real film grows. No barrier in a layer has been checked against a measurement. Forty cases on layers were searched again, from another seed and with twice the effort. In r²SCAN+rVV10, 76 bound states moved by 0.06 eV on average (5% of the binding), and three were lower by 0.2 to 0.9 eV. 126 reactions' tops moved by 0.15 eV (13% of their mean distance from the gas's level): 12 were lower by 0.2 to 1.3 eV, and 14 higher by 0.2 to 1.0. So the fastest rate at 250 °C moved over a hundredfold on 17 of 75 faces. Both searches share their potentials and their rules for sites, and can miss the same path. These are calculated steps on ideal slabs, and no forecast of whether or where a film grows, even where the methods agree. A rule that we built on such steps called 22 of 50 published cases of selective deposition rightly (44%), where always saying “no selectivity” gets 25."], "members": [{"member": "amorphous Al₂O₃ with 7.2 OH per nm²", "r²SCAN+rVV10": -1.13, "rev-vdW-DF2": -0.92, "optB88-vdW": -1.11, "HSE06-D3(BJ)": -1.28, "ωB97M-V": -1.13}, {"member": "bare Mo(110)", "r²SCAN+rVV10": -4.25, "rev-vdW-DF2": -3.71, "optB88-vdW": -3.63}, {"member": "bare TiN(100)", "r²SCAN+rVV10": -4.31, "rev-vdW-DF2": -3.66, "optB88-vdW": -3.91}]}, {"quantity": "the energy of the fastest reaction's top on the layer with one molecule missing, from the reactants, in eV", "methods_and_checks": ["Plane-wave PAW DFT on slabs in the DFT code. Learned potentials proposed the structures, r²SCAN+rVV10 converged them, and any other method is a single point on those. Energies have no zero-point terms. Each member has the fastest of its searched reactions, by transition-state theory at 250 °C and 10 Pa, so the sort can change along the series. A product can fall back until its by-product leaves, or until a further step uses it up, which is assumed to take a second. An H atom that splits off an arriving molecule on a metal is assumed not to return. The layer is one packing in a small periodic cell, on an ideal slab, and a missing molecule repeats in every cell. A real layer has a range of gaps, and boundaries and dirt, and can spread aside to make room. A co-reactant can also change it, as by hydrolysing a silane's remaining ligands. So these numbers don't say whether a real film grows. No barrier in a layer has been checked against a measurement. Forty cases on layers were searched again, from another seed and with twice the effort. In r²SCAN+rVV10, 76 bound states moved by 0.06 eV on average (5% of the binding), and three were lower by 0.2 to 0.9 eV. 126 reactions' tops moved by 0.15 eV (13% of their mean distance from the gas's level): 12 were lower by 0.2 to 1.3 eV, and 14 higher by 0.2 to 1.0. So the fastest rate at 250 °C moved over a hundredfold on 17 of 75 faces. Both searches share their potentials and their rules for sites, and can miss the same path. These are calculated steps on ideal slabs, and no forecast of whether or where a film grows, even where the methods agree. A rule that we built on such steps called 22 of 50 published cases of selective deposition rightly (44%), where always saying “no selectivity” gets 25."], "members": [{"member": "amorphous Al₂O₃ with 7.2 OH per nm²", "note": "O–H* + MoO₂Cl₂ → O–MoO₂Cl* + HCl. Somewhere on its path other bonds changed too, or an inhibitor was pushed up.", "r²SCAN+rVV10": -0.37, "rev-vdW-DF2": -0.23, "optB88-vdW": -0.39, "HSE06-D3(BJ)": -0.48, "ωB97M-V": -0.27}, {"member": "bare Mo(110)", "note": "MoO₂Cl₂ → MoO₂Cl* + Cl*. Somewhere on its path inhibitors have moved across the face, with no barrier calculated for that.", "r²SCAN+rVV10": -4.06, "rev-vdW-DF2": -3.62, "optB88-vdW": -3.61}, {"member": "bare TiN(100)", "note": "MoO₂Cl₂ → MoO₂Cl* + Cl*.", "r²SCAN+rVV10": -3.21, "rev-vdW-DF2": -2.6, "optB88-vdW": -2.86}]}]}